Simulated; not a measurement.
{"series": "Adsorption of the fluoromethanes on fluorinated bixbyite Y₂O₃(111), with 3.1 bridging F per nm²", "what_changes": "the number of F", "about": "These values are gathered from the members' own records, and the series may have further members that aren't given here. A pair of members is compared in the methods that have both. The methods disagree on it if two put it in opposite orders, each by more than any stated margin, and it's otherwise too close to tell if one is within that margin. Signs are counted likewise. A percentage is null where the mean size is within the margin. Agreement between methods doesn't show that they're right.", "quantities": [{"quantity": "adsorption energy, in eV", "methods_and_checks": ["Plane-wave PAW DFT, with one adsorbate in a periodic slab's cell. A learned potential proposed the poses, r²SCAN+rVV10 relaxed the best, and the other functionals took its lowest structure, which they relaxed again on metals and left as it was elsewhere, so another form may be lower in them. Each value is for the lowest structure found in which the adsorbate stays whole, counted from the clean slab and the free adsorbate, and is negative for binding. A member that reacted in every start, or in effect in its lowest structure, is missing. Reactions weren't searched for and no barrier was calculated, so a member with no remark on a lower product may be only metastable too. Members can also differ in their cell, as each one's coverage shows, and unlike surfaces in their slab's thickness and in how fully they're ended."], "members": [{"member": "CH4", "note": "0.5 per nm²; no bond to the surface; its class is unchecked against measurements", "r²SCAN+rVV10": -0.31, "rev-vdW-DF2": -0.25, "RPBE-D3": -0.34, "HSE06-D3": -0.34, "ωB97M-V": -0.32}, {"member": "CHF3", "note": "0.5 per nm²; F bonded to the surface's Y at 2.61 Å; its class is unchecked against measurements", "r²SCAN+rVV10": -0.66, "rev-vdW-DF2": -0.51, "RPBE-D3": -0.41, "HSE06-D3": -0.58, "ωB97M-V": -0.65}, {"member": "CF4", "note": "0.5 per nm²; F bonded to the surface's Y at 2.78 Å; its class is unchecked against measurements", "r²SCAN+rVV10": -0.46, "rev-vdW-DF2": -0.31, "RPBE-D3": -0.18, "HSE06-D3": -0.35, "ωB97M-V": -0.44}], "agreement": {"margin": 0.05, "all methods": {"on_each_member's_sign": {"agree": 3, "disagree": 0}, "on_each_pair's_order": {"agree": 2, "disagree": 1}}, "rev-vdW-DF2 against r²SCAN+rVV10": {"on_each_member's_sign": {"agree": 3, "disagree": 0}, "on_each_pair's_order": {"agree": 3, "disagree": 0}, "mean_difference": 0.12, "mean_absolute_difference_as_percent_of_the_mean_size": 25.2, "mean_absolute_difference_in_changes_between_members_as_percent_of_their_mean_size": 25.7}, "RPBE-D3 against r²SCAN+rVV10": {"on_each_member's_sign": {"agree": 3, "disagree": 0}, "on_each_pair's_order": {"agree": 2, "disagree": 1}, "mean_difference": 0.167, "mean_absolute_difference_as_percent_of_the_mean_size": 39.2, "mean_absolute_difference_in_changes_between_members_as_percent_of_their_mean_size": 88.6}, "HSE06-D3 against r²SCAN+rVV10": {"on_each_member's_sign": {"agree": 3, "disagree": 0}, "on_each_pair's_order": {"agree": 2, "disagree": 0, "too_close_to_tell": 1}, "mean_difference": 0.0533, "mean_absolute_difference_as_percent_of_the_mean_size": 15.4, "mean_absolute_difference_in_changes_between_members_as_percent_of_their_mean_size": 40.0}, "ωB97M-V against r²SCAN+rVV10": {"on_each_member's_sign": {"agree": 3, "disagree": 0}, "on_each_pair's_order": {"agree": 3, "disagree": 0}, "mean_difference": 0.00667, "mean_absolute_difference_as_percent_of_the_mean_size": 2.8, "mean_absolute_difference_in_changes_between_members_as_percent_of_their_mean_size": 8.6}}}]}